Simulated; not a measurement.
{"material": "P4/nmm ThOS(001) on R-3m Ba₃P₂O₈(0001)", "family": "junctions of semiconductors and insulators", "design": {"substrate": "Ba3P2O8", "film": "ThOS", "fit": 1}, "method": "One abrupt interface between two stoichiometric slabs in vacuum, at 0 K, with the film strained to the substrate. Indices are on the axes of each space group's standard setting. Each crystal was relaxed beforehand in r²SCAN+rVV10 in VASP. The learned potential PET-MAD ranked its faces and endings, and with D3 chose the arrangement, and but for magnetic metals and some other magnets set the film's thinning and inner displacements and each slab's far face, which DFT holds as they are. r²SCAN+rVV10 in our DFT code (PAW, 480 eV, dipole correction) relaxed up to 6 Å on each side of the interface, and the same atoms of each slab alone, for up to three pairs of endings. The values are those of the pair with the highest work of separation less the cost of its two cuts, which is the potential's less what the bare slabs gain in DFT. Band edges are those of the unstrained bulk crystals in HSE06, plus any spin–orbit shift from r²SCAN in VASP, lined up by the atoms' potentials in each slab's middle, and followed to the interface along any field there.", "check_against_measurements": {"summary": "The valence offsets were compared with published measurements on 103 pairs, whatever face was measured, and the conduction offsets on 40, many of them derived from measured gaps. They were 0.91 and 0.93 eV off (root mean square). Half of the valence offsets were within 0.38 eV, but 19 missed by over 1 eV, and the worst by 3.9 eV. Sorted afterwards, those with a face that is said to be made neutral by a partly filled plane, or with a warning of a field, did no better than predicting no change, and those with a gap of over 6 eV were about 1.2 eV off. The work and the dipole are unchecked. About a fifth of the library was added after this comparison: most of its magnets, ordered alloys and semimetals, every crystal of over 24 atoms, and those with Pr, Nd or a noble gas.", "properties": {"valence offset": {"bar": "missed, with a mean error in a change of 0.92 eV, against a bar of 0.35 and 1.76 for predicting no change", "least_change_taken_as_resolved": "0.95 eV"}, "conduction offset": {"bar": "missed, with a mean error in a change of 0.70 eV, against a bar of 0.35 and 1.42 for predicting no change", "least_change_taken_as_resolved": "0.95 eV"}}}, "known_limit": "Our DFT code often warns that a k-mesh, which is shifted off Γ, lacks the crystal's symmetry. For 107 bulk crystals with that warning, the HSE06 gaps were within 0.1 eV of VASP's. Its effect on the slabs is untested.", "warnings": ["Nothing tests how far the two crystals would react in time, or whether this interface could be grown. Other faces, endings or oxygen contents can give very different values."], "caution": "Some of these results are doubtful; see the notes after them.", "substrate": {"formula": "Ba3P2O8", "space_group": "R-3m", "lattice_lengths_A": [5.575, 5.575, 20.902], "face": "(0001)", "cells_in_the_ending": 1, "outer_planes_before_relaxing": "Ba, O₃ at 0.5 Å, P at 1.1 Å, BaO₂ at 2.6 Å", "on_the_relaxed_bare_face": "each element's outermost atom lies at a depth of 0.0 Å for Ba, 0.4 Å for O and 0.9 Å for P", "hse06_gap_eV": 7.06, "r2scan_rvv10_gap_without_spin_orbit_coupling_eV": 5.98, "spin_orbit_coupling_included": true, "bare_ionisation_energy_eV": 5.31, "bare_electron_affinity_eV": -1.75}, "film": {"formula": "ThOS", "space_group": "P4/nmm", "lattice_lengths_A": [3.967, 3.967, 6.753], "face": "(001)", "cells_in_the_ending": 1, "outer_planes_before_relaxing": "S, Th at 1.1 Å, O₂ at 2.4 Å", "on_the_relaxed_bare_face": "each element's outermost atom lies at a depth of 0.0 Å for S, 1.1 Å for Th and 2.5 Å for O", "note": "The lattice lengths are the unstrained crystal's, and the bare levels the strained film's.", "hse06_gap_eV": 1.85, "r2scan_rvv10_gap_without_spin_orbit_coupling_eV": 1.46, "spin_orbit_coupling_included": true, "bare_ionisation_energy_eV": 6.81, "bare_electron_affinity_eV": 4.96}, "fit": "5 cells of ThOS(001) on 3 of Ba₃P₂O₈(0001), with [110] along [1-210], in 80.8 Å² and 237 atoms; the film is strained by +3.3% and −0.6% in the plane and −1.1% along its normal", "values": {"valence_offset_eV": -1.07, "conduction_offset_eV": -6.28, "work_of_separation_J_per_m2": 0.27, "shortest_distance_across_A": 3.42, "interface_dipole_eV": 0.43, "alignment": "staggered (type II), with the lower conduction edge in ThOS and the higher valence edge in Ba₃P₂O₈"}, "standard_errors": {"valence_offset_eV": 0.2, "conduction_offset_eV": 0.2, "interface_dipole_eV": 0.2}, "definitions": {"valence_offset_eV": "The film's valence edge less the substrate's.", "conduction_offset_eV": "The film's conduction edge less the substrate's.", "work_of_separation_J_per_m2": "The energy to part the interface into two relaxed slabs, with the film still strained.", "shortest_distance_across_A": "The shortest distance between an atom of the substrate and one of the film.", "interface_dipole_eV": "How far joining raises the film's levels against the substrate's, from where a common vacuum level puts them.", "standard_errors": "Rough allowances for tied endings, a field in a slab, charge in r²SCAN's bands or a semimetal's gap on the k-mesh. They aren't statistical, and leave out the method's own error."}, "search": ["the learned potential PET-MAD, with D3's dispersion, relaxed 32 placings, and has a work of separation of 0.34 J/m² for this one", "Ba₃P₂O₈ ends, before relaxing and in one cell of its face, in Ba, O₃ at 0.5 Å, P at 1.1 Å, BaO₂ at 2.6 Å", "ThOS ends, before relaxing and in one cell of its face, in S, Th at 1.1 Å, O₂ at 2.4 Å"], "other_endings": [], "bonding": "shortest distance across 3.42 Å (S–Ba, the film's atom first); contacts within 1.17 times their covalent radii and 0.7 Å of both atoms' shortest: S–Ba 3.7 per nm² at 3.42–3.51 Å", "structure": {"cell_A": [[5.575, 0.0, 0.0], [-2.788, 14.484, 0.0], [0.0, 0.0, 60.48]], "symbols": "Ba O O O P O Ba O P O O O Ba Ba O O O P O Ba O P O O O Ba Ba O O O P O Ba O P O O O Ba Ba O O O P O Ba O P O O O Ba Ba O O O P O Ba O P O O O Ba Ba O O O P O Ba O P O O O Ba Ba O O O P O Ba O P O O O Ba Ba O O O P O Ba O P O O O Ba Ba O O O P O Ba O P O O O Ba S Th O O Th S S Th O O Th S S Th O O Th S S Th O O Th S S Th O O Th S S Th O O Th S S Th O O Th S S Th O O Th S S Th O O Th S S Th O O Th S S Th O O Th S S Th O O Th S S Th O O Th S S Th O O Th S S Th O O Th S S Th O O Th S S Th O O Th S S Th O O Th S S Th O O Th S S Th O O Th S", "substrate_atoms": 117, "positions_from_the_learned_potential_A": [[2.79, 4.83, 6.7], [4.04, 2.33, 7.13], [1.53, 2.34, 7.13], [2.78, 0.16, 7.12], [2.79, 1.61, 7.66], [2.78, 1.6, 9.21], [0.0, 3.22, 9.17], [2.79, 4.83, 9.22], [2.79, 4.83, 10.76], [1.53, 4.1, 11.28], [4.05, 4.1, 11.28], [0.0, 1.45, 11.28], [2.79, 1.61, 11.82], [-0.0, 3.22, 13.55], [1.26, 0.73, 14.09], [4.32, 0.73, 14.09], [2.79, 3.37, 14.09], [2.79, 4.83, 14.62], [0.0, 0.0, 16.15], [2.79, 1.61, 16.17], [-0.0, 3.22, 16.18], [-0.0, 3.22, 17.72], [4.32, 2.49, 18.25], [1.26, 2.49, 18.25], [0.0, 4.67, 18.25], [0.0, 0.0, 18.79], [2.79, 1.61, 20.51], [1.27, 3.95, 21.04], [4.32, 3.95, 21.0], [0.0, 1.76, 21.0], [0.0, 3.22, 21.54], [-0.02, 3.2, 23.08], [5.57, 0.02, 23.17], [2.79, 1.6, 23.09], [2.78, 1.61, 24.63], [1.52, 0.89, 25.16], [4.04, 0.88, 25.17], [2.79, 3.06, 25.15], [-0.01, 3.23, 25.66], [0.0, 9.65, 6.7], [1.26, 7.16, 7.13], [-1.25, 7.17, 7.13], [-0.01, 4.99, 7.12], [-0.0, 6.44, 7.66], [-0.0, 6.43, 9.21], [2.79, 8.05, 9.17], [0.0, 9.65, 9.22], [0.0, 9.66, 10.76], [-1.26, 8.93, 11.28], [1.26, 8.93, 11.28], [2.79, 6.28, 11.28], [0.0, 6.44, 11.82], [2.79, 8.05, 13.55], [4.05, 5.56, 14.09], [1.53, 5.56, 14.09], [-0.0, 8.2, 14.09], [-0.0, 9.66, 14.62], [2.79, 4.83, 16.15], [-0.0, 6.44, 16.17], [2.79, 8.05, 16.18], [2.79, 8.05, 17.72], [1.53, 7.32, 18.25], [4.05, 7.32, 18.25], [2.79, 9.5, 18.25], [2.79, 4.83, 18.79], [-0.0, 6.44, 20.51], [-1.54, 8.77, 21.01], [1.51, 8.78, 21.02], [2.77, 6.59, 21.0], [2.78, 8.04, 21.54], [2.77, 8.03, 23.07], [2.84, 4.83, 23.17], [-0.09, 6.38, 23.1], [0.0, 6.43, 24.64], [4.35, 5.71, 25.27], [1.28, 5.72, 25.12], [0.01, 7.89, 25.13], [2.82, 8.04, 25.62], [-2.79, 14.48, 6.7], [-1.53, 11.99, 7.13], [1.53, 12.0, 7.13], [2.78, 9.82, 7.12], [2.79, 11.27, 7.66], [2.78, 11.26, 9.21], [0.0, 12.88, 9.17], [-2.79, 14.48, 9.22], [0.0, 0.0, 10.76], [1.53, 13.76, 11.28], [-1.53, 13.76, 11.28], [0.0, 11.11, 11.28], [2.79, 11.27, 11.82], [-0.0, 12.88, 13.55], [1.26, 10.38, 14.09], [-1.26, 10.38, 14.09], [2.79, 13.03, 14.09], [2.79, 14.48, 14.62], [0.0, 9.66, 16.15], [2.79, 11.27, 16.17], [-0.0, 12.88, 16.18], [-0.0, 12.88, 17.72], [-1.26, 12.15, 18.25], [1.26, 12.15, 18.25], [0.0, 14.33, 18.25], [0.0, 9.66, 18.79], [2.79, 11.27, 20.51], [1.27, 13.6, 21.01], [-1.26, 13.6, 21.03], [0.0, 11.42, 21.0], [0.01, 12.87, 21.54], [0.03, 12.85, 23.08], [-0.04, 9.69, 23.17], [2.88, 11.23, 23.11], [2.79, 11.26, 24.65], [1.51, 10.55, 25.13], [-1.55, 10.55, 25.27], [2.78, 12.72, 25.15], [-0.02, 12.88, 25.66], [-1.37, 10.93, 53.78], [-1.37, 8.02, 52.67], [2.81, 9.47, 51.36], [0.02, 9.47, 51.37], [-1.37, 10.92, 50.05], [-1.37, 8.03, 48.97], [-1.37, 10.92, 47.11], [-1.37, 8.03, 46.03], [2.81, 9.48, 44.7], [0.02, 9.48, 44.71], [-1.37, 10.92, 43.38], [-1.37, 8.03, 42.3], [-1.37, 10.92, 40.44], [-1.37, 8.03, 39.36], [2.81, 9.48, 38.03], [0.02, 9.48, 38.03], [-1.37, 10.92, 36.7], [-1.37, 8.03, 35.62], [-1.37, 10.92, 33.76], [-1.39, 8.03, 32.71], [2.8, 9.48, 31.37], [0.0, 9.48, 31.37], [-1.38, 10.92, 30.04], [-1.41, 8.03, 28.93], [1.41, 2.24, 53.78], [-1.37, 13.82, 52.67], [0.03, 0.78, 51.36], [2.81, 0.78, 51.37], [1.42, 2.23, 50.05], [-1.37, 13.82, 48.97], [1.41, 2.23, 47.11], [-1.37, 13.82, 46.03], [0.02, 0.78, 44.7], [2.81, 0.78, 44.71], [1.42, 2.23, 43.38], [-1.37, 13.82, 42.3], [1.41, 2.23, 40.44], [-1.37, 13.82, 39.36], [0.02, 0.78, 38.03], [2.81, 0.78, 38.03], [1.42, 2.23, 36.7], [-1.37, 13.82, 35.62], [1.41, 2.23, 33.76], [-1.36, 13.81, 32.71], [0.04, 0.78, 31.37], [2.83, 0.79, 31.38], [1.43, 2.24, 30.11], [-1.34, 13.8, 28.93], [1.41, 13.82, 53.78], [1.42, 10.92, 52.67], [0.03, 12.37, 51.36], [2.81, 12.37, 51.37], [1.42, 13.82, 50.05], [1.42, 10.92, 48.97], [1.41, 13.82, 47.11], [1.42, 10.92, 46.03], [0.02, 12.37, 44.7], [2.81, 12.37, 44.71], [1.42, 13.82, 43.38], [1.42, 10.92, 42.3], [1.41, 13.82, 40.44], [1.42, 10.92, 39.36], [0.02, 12.37, 38.03], [2.81, 12.37, 38.03], [1.42, 13.82, 36.7], [1.42, 10.92, 35.62], [1.41, 13.82, 33.76], [1.41, 10.93, 32.7], [0.02, 12.37, 31.37], [2.82, 12.37, 31.37], [1.43, 13.82, 30.11], [1.4, 10.94, 28.91], [1.41, 8.03, 53.78], [1.42, 5.13, 52.67], [0.03, 6.58, 51.36], [2.81, 6.58, 51.37], [1.42, 8.03, 50.05], [1.42, 5.13, 48.97], [1.41, 8.03, 47.11], [1.42, 5.13, 46.03], [0.02, 6.58, 44.7], [2.81, 6.58, 44.71], [1.42, 8.03, 43.38], [1.42, 5.13, 42.3], [1.41, 8.03, 40.44], [1.42, 5.13, 39.36], [0.02, 6.58, 38.03], [2.81, 6.58, 38.03], [1.42, 8.03, 36.7], [1.42, 5.13, 35.62], [1.41, 8.03, 33.76], [1.41, 5.12, 32.7], [0.0, 6.57, 31.37], [2.8, 6.57, 31.37], [1.39, 8.03, 30.15], [1.4, 5.12, 28.91], [4.2, 5.13, 53.78], [4.2, 2.23, 52.67], [2.81, 3.68, 51.36], [0.02, 3.68, 51.37], [4.2, 5.13, 50.05], [4.2, 2.23, 48.97], [4.2, 5.13, 47.11], [4.2, 2.23, 46.03], [2.81, 3.68, 44.7], [0.02, 3.68, 44.71], [4.2, 5.13, 43.38], [4.2, 2.23, 42.3], [4.2, 5.13, 40.44], [4.2, 2.23, 39.36], [2.81, 3.68, 38.03], [0.02, 3.68, 38.03], [4.2, 5.13, 36.7], [4.2, 2.23, 35.62], [4.2, 5.13, 33.76], [4.21, 2.24, 32.71], [2.82, 3.69, 31.36], [0.03, 3.69, 31.37], [4.2, 5.13, 30.04], [4.23, 2.26, 28.93]], "relaxed_positions_A": [[2.79, 4.83, 6.7], [4.04, 2.33, 7.13], [1.53, 2.34, 7.13], [2.78, 0.16, 7.12], [2.79, 1.61, 7.66], [2.78, 1.6, 9.21], [0.0, 3.22, 9.17], [2.79, 4.83, 9.22], [2.79, 4.83, 10.76], [1.53, 4.1, 11.28], [4.05, 4.1, 11.28], [0.0, 1.45, 11.28], [2.79, 1.61, 11.82], [0.0, 3.22, 13.55], [1.26, 0.73, 14.09], [4.32, 0.73, 14.09], [2.79, 3.37, 14.09], [2.79, 4.83, 14.62], [0.0, 0.0, 16.15], [2.79, 1.61, 16.17], [0.0, 3.22, 16.18], [0.0, 3.22, 17.72], [4.32, 2.49, 18.25], [1.26, 2.49, 18.25], [0.0, 4.67, 18.25], [0.0, 0.0, 18.79], [2.79, 1.61, 20.51], [1.27, 3.95, 21.06], [4.32, 3.95, 21.04], [0.01, 1.76, 21.06], [0.01, 3.22, 21.57], [-0.01, 3.23, 23.11], [5.56, -0.0, 23.18], [2.8, 1.63, 23.15], [2.79, 1.61, 24.7], [1.52, 0.89, 25.22], [4.04, 0.87, 25.24], [2.8, 3.06, 25.25], [0.01, 3.22, 25.63], [0.0, 9.65, 6.7], [1.26, 7.16, 7.13], [-1.25, 7.17, 7.13], [-0.01, 4.99, 7.12], [-0.0, 6.44, 7.66], [-0.0, 6.43, 9.21], [2.79, 8.05, 9.17], [0.0, 9.65, 9.22], [0.0, 9.66, 10.76], [-1.26, 8.93, 11.28], [1.26, 8.93, 11.28], [2.79, 6.28, 11.28], [0.0, 6.44, 11.82], [2.79, 8.05, 13.55], [4.05, 5.56, 14.09], [1.53, 5.56, 14.09], [0.0, 8.2, 14.09], [0.0, 9.66, 14.62], [2.79, 4.83, 16.15], [0.0, 6.44, 16.17], [2.79, 8.05, 16.18], [2.79, 8.05, 17.72], [1.53, 7.32, 18.25], [4.05, 7.32, 18.25], [2.79, 9.5, 18.25], [2.79, 4.83, 18.79], [0.0, 6.44, 20.51], [-1.53, 8.77, 21.04], [1.51, 8.78, 21.05], [2.78, 6.59, 21.05], [2.78, 8.05, 21.56], [2.78, 8.06, 23.1], [2.83, 4.81, 23.18], [-0.08, 6.45, 23.15], [0.0, 6.44, 24.7], [4.34, 5.71, 25.29], [1.28, 5.71, 25.17], [0.02, 7.89, 25.24], [2.8, 8.04, 25.61], [-2.79, 14.48, 6.7], [-1.53, 11.99, 7.13], [1.53, 12.0, 7.13], [2.78, 9.82, 7.12], [2.79, 11.27, 7.66], [2.78, 11.26, 9.21], [0.0, 12.88, 9.17], [-2.79, 14.48, 9.22], [0.0, 0.0, 10.76], [1.53, 13.76, 11.28], [-1.53, 13.76, 11.28], [0.0, 11.11, 11.28], [2.79, 11.27, 11.82], [0.0, 12.88, 13.55], [1.26, 10.38, 14.09], [-1.26, 10.38, 14.09], [2.79, 13.03, 14.09], [2.79, 14.48, 14.62], [0.0, 9.66, 16.15], [2.79, 11.27, 16.17], [0.0, 12.88, 16.18], [0.0, 12.88, 17.72], [-1.26, 12.15, 18.25], [1.26, 12.15, 18.25], [0.0, 14.33, 18.25], [0.0, 9.66, 18.79], [2.79, 11.27, 20.51], [1.27, 13.61, 21.04], [-1.26, 13.6, 21.06], [0.0, 11.42, 21.05], [0.01, 12.88, 21.57], [0.03, 12.88, 23.11], [-0.03, 9.65, 23.17], [2.88, 11.27, 23.16], [2.79, 11.26, 24.7], [1.52, 10.53, 25.17], [-1.54, 10.54, 25.3], [2.77, 12.71, 25.24], [-0.01, 12.87, 25.63], [-1.37, 10.93, 53.6], [-1.37, 8.03, 52.48], [2.82, 9.48, 51.18], [0.03, 9.48, 51.18], [-1.37, 10.93, 49.86], [-1.37, 8.03, 48.79], [-1.37, 10.93, 46.93], [-1.37, 8.03, 45.85], [2.81, 9.48, 44.52], [0.02, 9.48, 44.52], [-1.37, 10.93, 43.19], [-1.37, 8.03, 42.11], [-1.37, 10.93, 40.25], [-1.37, 8.03, 39.17], [2.81, 9.48, 37.84], [0.02, 9.48, 37.84], [-1.37, 10.93, 36.51], [-1.37, 8.03, 35.43], [-1.37, 10.93, 33.57], [-1.38, 8.03, 32.5], [2.8, 9.49, 31.18], [0.01, 9.48, 31.18], [-1.37, 10.93, 29.84], [-1.42, 8.03, 28.75], [1.42, 2.24, 53.6], [-1.37, 13.82, 52.48], [0.03, 0.79, 51.18], [2.81, 0.79, 51.18], [1.42, 2.24, 49.86], [-1.37, 13.83, 48.79], [1.42, 2.24, 46.93], [-1.37, 13.83, 45.85], [0.02, 0.79, 44.52], [2.81, 0.79, 44.52], [1.42, 2.24, 43.19], [-1.37, 13.83, 42.11], [1.42, 2.24, 40.25], [-1.37, 13.83, 39.17], [0.02, 0.79, 37.84], [2.81, 0.79, 37.84], [1.42, 2.24, 36.51], [-1.37, 13.83, 35.43], [1.42, 2.24, 33.57], [-1.36, 13.82, 32.5], [0.04, 0.79, 31.18], [2.83, 0.79, 31.18], [1.43, 2.25, 29.87], [-1.33, 13.8, 28.73], [1.42, 13.83, 53.6], [1.42, 10.93, 52.48], [0.03, 12.38, 51.18], [2.81, 12.38, 51.18], [1.42, 13.83, 49.86], [1.42, 10.93, 48.79], [1.42, 13.83, 46.93], [1.42, 10.93, 45.85], [0.02, 12.38, 44.52], [2.81, 12.38, 44.52], [1.42, 13.83, 43.19], [1.42, 10.93, 42.11], [1.42, 13.83, 40.25], [1.42, 10.93, 39.17], [0.02, 12.38, 37.84], [2.81, 12.38, 37.84], [1.42, 13.83, 36.51], [1.42, 10.93, 35.43], [1.42, 13.83, 33.57], [1.41, 10.93, 32.5], [0.03, 12.38, 31.19], [2.82, 12.38, 31.18], [1.43, 13.82, 29.86], [1.39, 10.95, 28.72], [1.42, 8.04, 53.6], [1.42, 5.13, 52.48], [0.03, 6.58, 51.18], [2.81, 6.58, 51.18], [1.42, 8.03, 49.86], [1.42, 5.14, 48.79], [1.42, 8.03, 46.93], [1.42, 5.14, 45.85], [0.02, 6.58, 44.52], [2.81, 6.59, 44.52], [1.42, 8.03, 43.19], [1.42, 5.14, 42.11], [1.42, 8.03, 40.25], [1.42, 5.14, 39.17], [0.02, 6.58, 37.84], [2.81, 6.59, 37.84], [1.42, 8.03, 36.51], [1.42, 5.14, 35.43], [1.42, 8.03, 33.57], [1.41, 5.13, 32.5], [0.01, 6.59, 31.18], [2.8, 6.58, 31.18], [1.4, 8.03, 29.89], [1.4, 5.11, 28.72], [4.2, 5.14, 53.6], [4.21, 2.24, 52.48], [2.82, 3.69, 51.18], [0.03, 3.69, 51.18], [4.21, 5.14, 49.86], [4.21, 2.24, 48.79], [4.21, 5.14, 46.93], [4.21, 2.24, 45.85], [2.81, 3.69, 44.52], [0.02, 3.69, 44.52], [4.21, 5.14, 43.19], [4.21, 2.24, 42.11], [4.21, 5.14, 40.25], [4.21, 2.24, 39.17], [2.81, 3.69, 37.84], [0.02, 3.69, 37.84], [4.21, 5.14, 36.51], [4.21, 2.24, 35.43], [4.21, 5.14, 33.57], [4.21, 2.24, 32.5], [2.82, 3.69, 31.18], [0.03, 3.69, 31.19], [4.2, 5.13, 29.84], [4.25, 2.26, 28.73]], "largest_force_eV_per_A": 0.071}, "notes_on_the_results": {"warnings": ["In r²SCAN's narrower gaps the two crystals' bands overlap, so charge that passes between them may make the offsets too small."]}, "run_times": ["structure search with the learned potential PET-MAD and D3 (237 atoms): 669 s on 16 vCPUs (AMD EPYC).", "r²SCAN+rVV10 potentials and edges of a bulk crystal in our DFT code, 2 runs (6 to 13 atoms): 5 to 9 s each on 16 vCPUs (AMD EPYC, Intel Xeon).", "HSE06 band edges of a bulk crystal in our DFT code, 2 runs (6 to 13 atoms): 6 to 21 s each on 16 vCPUs (AMD EPYC, Intel Xeon).", "r²SCAN+rVV10 relaxation of a slab in our DFT code, 4 runs (117 to 237 atoms): 244 to 3,681 s each on 16 vCPUs (Intel Xeon).", "r²SCAN+rVV10 single point of a slab in our DFT code, 3 runs (117 to 237 atoms): 66 to 715 s each on 16 vCPUs (Intel Xeon)."]}